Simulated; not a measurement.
{"series": "Thermal ALD from TiCl4 and Al(CH3)2Cl and then H2", "what_changes": "the film or its face", "about": "These values are gathered from the members' own records, and the series may have further members that aren't given here. A pair of members is compared in the methods that have both. The methods disagree on it if two put it in opposite orders, each by more than any stated margin, and it's otherwise too close to tell if one is within that margin. Signs are counted likewise. A percentage is null where the mean size is within the margin. Agreement between methods doesn't show that they're right.", "quantities": [{"quantity": "the width of the film's window of self-limited growth up to 400 °C, in K (25 for each temperature in it)", "methods_and_checks": ["Our own mean-field simulations of thermal ALD on one face of the film, every 25 °C from 50 to 650 °C, with rate constants from plane-wave DFT: rev-vdW-DF2's structures and vibrations, and each functional's single points. Doses are 10 Pa of the precursor for 2 s and 100 Pa of each co-reactant for 10 s. optB88-vdW is close kin to rev-vdW-DF2, and RPBE has no dispersion, which can give a molecule a false barrier to landing. The model has only the film's own surface and buries free carbon only where a quantity says so, so it can miss the decomposition that ends a real window. It assumes that by-products never return, so that an uphill cycle can run, that a dose of Si or B limits itself, and that just one layer of a compound film can react in a cycle, and mixes freely. It also assumes that H and a co-reactant's own species don't crowd the precursor's, though in DFT's layers they do. Many windows rest on that, so a note gives rev-vdW-DF2's value with shared crowding where it differs. Each cycle has its own list of steps, whose choice can change a carbon-bearing precursor's growth hundreds of times, and decide whether there is any. A full layer can jam, since a step's products need their whole size in it, which can give a false lack of growth. Growth can be very sensitive to those sizes: making one residue 7% smaller cut one cycle's a hundredfold, and giving fragments that differ only in H their own sizes, in place of one, moved some onsets by over 200 K, in several functionals alike. Growth counts as the film's where it's near its composition, the precursor doesn't go on depositing with its residues, and no one foreign solid stays favoured, with over one atom a nm² of its foreign elements on the face, through all the doses (in unlimited growth, the precursor's) of the last cycle, or of most of the last ones where they swing. One usually is after some dose, so a real film may be impure. Growth doesn't count as self-limited where a longer dose of the precursor, or of a co-reactant with Al or Zn, was found to raise the deposit steeply, to several layers. All four functionals put every checked deposition from a halide, a carbonyl or RuO4 too far uphill, by about half of its enthalpy's mean size, so a lack of growth, or etching, may be false even where they agree. This model missed our pass mark against published processes (70% of each outcome right, and temperatures within 50 K, better than guessing their median and 75% in order). So did an earlier version, whose cases guided its changes. It ran at its own doses, on flat faces, and is fitted to no case, but wasn't built blind to any. Growth counted, self-limited or not, at any temperature that the paper tried, unless one foreign solid stayed favoured. The figures are rev-vdW-DF2's. Its new cases are too few for a pass. Of 6 processes that grew the metal, it grew it in 3, but all of those are just old cases with one more dose. In 6 that grew an oxide or a nitride, it grew no metal, but nothing else either. For 7 precursors, its temperatures of decomposition were a mean 219 K from the published ones (42% of the absolute temperature; +162 K with its sign), or 120 K (23%; +40 K) if their carbon can become graphite, against 85 K for guessing their median. Many of the published ones are only upper bounds, and one is disputed. On the old cases, which are no test of the changes, it grew the metal in 19 of the 24 that did (RPBE in 4, and rev-vdW-DF2 in 2 if every adsorbate crowds every other), and wrongly in 3 of the 11 that didn't. It was off by 78 K (16%; +58 K) in 18 lowest reported temperatures of growth, against 47 K for guessing, and by 267 K (50%; +255 K) in 8 of decomposition, or 126 K (24%; +37 K) with graphite, against 86 K. Temperatures outside 50 to 650 °C count as those ends, and without graphite 9 of the 15 precursors didn't decompose below 650 °C. Most of the processes that grew the metal burn the ligands of Ru, Rh or Ir, and none confirms the model's growth from a chloride, or of a silicide or an aluminide. The model also missed our pass mark on published processes for Co, Cu, Ni, Pt, W and four nitrides, with no silicide or aluminide among them. They were listed beforehand, but the model was then changed after runs on closely related cycles, and a few weren't calculated. In rev-vdW-DF2 it grew the metal in 13 of 15 that did (7 if every adsorbate crowds every other, and 4 in RPBE), though two of those were only a Cu precursor's own decomposition. The count stayed at 13 until more of nitrogen's steps were added, which made it 14, but that came after these results had been seen, so the gain is no test. It grew the metal in just 2 of 12 more that had been set aside as poorer tests. It grew a conducting nitride in 2 of 10 that did, and only from 450 °C. Of 28 that gave an oxide, another nitride or nothing, it wrongly grew the conductor in 11 (4 with that crowding), and nothing in 14. With O₂ or O₃ as the only co-reactant, all 12 processes of Co, Cu, Ni and W really gave oxides, but it gave the metal in 7. It was off by a mean 122 K (23% of the absolute temperature; +89 K with its sign) in 11 lowest reported temperatures of growth, most of all on the nitrides, against 79 K for guessing their median. In 11 temperatures of decomposition, many only bounds and none on Cu or Ni, it was off by 264 K (51%; +264 K), or 135 K (26%; +84 K) with graphite, against 66 K. Those figures count as 650 °C the 2 that didn't grow below that, and the 7 that didn't decompose (1 with graphite)."], "members": [{"member": "Al₃Ti(110)", "note": "No calculated solid limits how fast AlHCl2 can leave, so that volatility is assumed. TiCl3 leaves as fast as its vapour pressure in the model allows at 175 to 225 °C in rev-vdW-DF2; 200 to 275 °C in r²SCAN+rVV10; 225 to 300 °C in optB88-vdW. That rate is an upper bound, and the pressure can be several powers of ten off, so any etching, onset or end of growth there is unsure. In rev-vdW-DF2 at 275 to 400 °C a dose converts or removes nearly all of the main solid in the one layer within reach, so with a deeper reach it might go on. Near or below the simulated amounts of C*, DFT's layers rebuild the face or react, so their saturation is unsure, and a real face may go on reacting.", "rev-vdW-DF2": 0.0, "r²SCAN+rVV10": 0.0, "optB88-vdW": 0.0, "RPBE": 0.0}, {"member": "γ-TiAl(110)", "note": "TiCl3 leaves as fast as its vapour pressure in the model allows at 175 to 200 °C in rev-vdW-DF2; 200 and 250 to 275 °C in r²SCAN+rVV10; 225 °C in optB88-vdW. That rate is an upper bound, and the pressure can be several powers of ten off, so any etching, onset or end of growth there is unsure. Up to 400 °C the film is etched as TiCl3 in only some functionals (300 to 375 °C in r²SCAN+rVV10; 200 to 400 °C in RPBE), so that may be their error. At 200 °C that gas's vapour pressure is about 1e-5 Pa in rev-vdW-DF2, 1e-5 Pa in r²SCAN+rVV10, 1e-6 Pa in optB88-vdW and 1e9 Pa in RPBE. Near or below the simulated amounts of C* and Cl*, DFT's layers rebuild the face or react, so their saturation is unsure, and a real face may go on reacting.", "rev-vdW-DF2": 0.0, "r²SCAN+rVV10": 0.0, "optB88-vdW": 0.0, "RPBE": 0.0}], "agreement": {"margin": 25.0, "all methods but RPBE": {"on_each_member's_sign": {"agree": 0, "disagree": 0, "too_close_to_tell": 2}, "on_each_pair's_order": {"agree": 0, "disagree": 0, "too_close_to_tell": 1}}, "all methods": {"on_each_member's_sign": {"agree": 0, "disagree": 0, "too_close_to_tell": 2}, "on_each_pair's_order": {"agree": 0, "disagree": 0, "too_close_to_tell": 1}}, "r²SCAN+rVV10 against rev-vdW-DF2": {"on_each_member's_sign": {"agree": 0, "disagree": 0, "too_close_to_tell": 2}, "on_each_pair's_order": {"agree": 0, "disagree": 0, "too_close_to_tell": 1}, "mean_difference": 0.0, "mean_absolute_difference_as_percent_of_the_mean_size": null, "mean_absolute_difference_in_changes_between_members_as_percent_of_their_mean_size": null}, "optB88-vdW against rev-vdW-DF2": {"on_each_member's_sign": {"agree": 0, "disagree": 0, "too_close_to_tell": 2}, "on_each_pair's_order": {"agree": 0, "disagree": 0, "too_close_to_tell": 1}, "mean_difference": 0.0, "mean_absolute_difference_as_percent_of_the_mean_size": null, "mean_absolute_difference_in_changes_between_members_as_percent_of_their_mean_size": null}, "RPBE against rev-vdW-DF2": {"on_each_member's_sign": {"agree": 0, "disagree": 0, "too_close_to_tell": 2}, "on_each_pair's_order": {"agree": 0, "disagree": 0, "too_close_to_tell": 1}, "mean_difference": 0.0, "mean_absolute_difference_as_percent_of_the_mean_size": null, "mean_absolute_difference_in_changes_between_members_as_percent_of_their_mean_size": null}}}]}